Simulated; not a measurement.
{"material": "P6/mmm NbB₂(10-11) on R-3c InF₃(10-14)", "family": "metals on semiconductors and insulators", "design": {"substrate": "InF3", "film": "NbB2", "fit": 1}, "method": "One abrupt interface between two stoichiometric slabs in vacuum, at 0 K, with the film strained to the substrate. Each crystal was relaxed beforehand in r²SCAN+rVV10 in VASP. The learned potential PET-MAD ranked its faces and endings, and with D3 chose the arrangement, and but for a ferromagnet set the film's thinning and inner displacements and each slab's far face, which DFT holds as they are. r²SCAN+rVV10 in our DFT code (PAW, 480 eV, dipole correction) relaxed up to 6 Å on each side of the interface, and the same atoms of each slab alone, for up to three pairs of endings. The values are those of the pair with the highest work of separation less what its two cuts cost in the potential. Band edges are those of the unstrained bulk crystals in HSE06, plus any spin–orbit shift from r²SCAN in VASP, lined up by the atoms' potentials in each slab's middle, and followed to the interface along any field there.", "check_against_measurements": {"summary": "The barriers were compared with published measurements on 249 pairs, whatever face was measured and with a pair's two barriers related by its measured gap, and were 0.45 eV off for electrons and 0.53 for holes (root mean square), with the largest misses on wide gaps. Their differences between two substrates under one metal beat predicting none, though for electrons only narrowly without the gaps of over 5 eV, but those between two metals on one substrate didn't: they were 0.44 eV off against 0.38, though 70% of those measured at 0.2 eV or more had the right sign. The works were compared with those of 62 pairs, mostly from liquid drops on ceramics or glass and then raised by 28% (the median by which the solid metals' calculated surface energies exceed their liquids' measured surface tensions), and were 0.76 J/m² too high on average, most of all on nitrides, SiC and diamond, and their differences were worse than predicting none (1.04 against 0.54 J/m²). The dipole is unchecked. Where two metals' barriers were calculated to differ by 0.65 eV or more, the measured difference was typically a third of that, so a ranking of metals is the calculation's, and may not hold in real contacts. The 25 electron barriers that were calculated at 0.6 eV or less, with 1.5 eV or more for holes, were 0.5 eV too low on average. About a fifth of the library was added after this comparison: most of its magnets, ordered alloys and semimetals, every crystal of over 24 atoms, and those with Pr, Nd or a noble gas. Eleven electron barriers with those metals, seven of them Cr's, were then 0.77 eV off, or 0.43 without Cr on BN, which was 2.2 eV too low. Three more were stopped unfinished.", "properties": {"electron barrier": {"bar": "missed, with an error in a change of substrate of 0.63 eV, against a bar of 0.40 and 1.31 for predicting no change", "least_change_taken_as_resolved": "0.65 eV"}, "hole barrier": {"bar": "missed, with an error in a change of substrate of 0.80 eV, against a bar of 0.40 and 1.71 for predicting no change", "least_change_taken_as_resolved": "0.8 eV"}}, "failed": {"a barrier's change between two metals on one substrate": "an error of 0.44 eV, against a bar of 0.40 and 0.38 for predicting no change", "work of separation": "an error in a change of 1.04 J/m², against a bar of 0.45 and 0.54 for predicting no change"}}, "warnings": ["Nothing tests whether the two crystals would react, or whether this interface could be grown. Other faces, endings or oxygen contents can give very different values."], "caution": "Some of these results are doubtful; see the notes after them.", "substrate": {"formula": "InF3", "space_group": "R-3c", "lattice_lengths_A": [5.083, 5.083, 14.821], "face": "(10-14)", "cells_in_the_ending": 1, "outer_planes_before_relaxing": "F₂, In₂F₂ at 1.0 Å, F₂ at 1.9 Å, F₂ at 2.8 Å", "hse06_gap_eV": 6.44, "spin_orbit_coupling_included": true, "bare_ionisation_energy_eV": 11.39, "bare_electron_affinity_eV": 4.95}, "film": {"formula": "NbB2", "space_group": "P6/mmm", "lattice_lengths_A": [3.098, 3.098, 3.32], "face": "(10-11)", "cells_in_the_ending": 1, "outer_planes_before_relaxing": "B, Nb at 0.3 Å, B at 0.7 Å, B at 2.1 Å", "bare_work_function_eV": 4.4}, "fit": "6 cells of NbB₂(10-11) on 2 of InF₃(10-14), with [1-210] along [3-2-1-1], in 78.0 Å² and 220 atoms; the film is strained by +2.2% and −3.9% in the plane and +0.5% along its normal", "values": {"electron_barrier_eV": 0.85, "hole_barrier_eV": 5.59, "work_of_separation_J_per_m2": 1.37, "shortest_distance_across_A": 2.14, "interface_dipole_eV": -1.39}, "standard_errors": {}, "definitions": {"electron_barrier_eV": "The substrate's conduction edge less the Fermi level.", "hole_barrier_eV": "The Fermi level less the substrate's valence edge.", "work_of_separation_J_per_m2": "The energy to part the interface into two relaxed slabs, with the film still strained.", "shortest_distance_across_A": "The shortest distance between an atom of the substrate and one of the film.", "interface_dipole_eV": "How far joining raises the film's levels against the substrate's, from where a common vacuum level puts them."}, "search": ["the learned potential PET-MAD, with D3's dispersion, relaxed 32 placings, and has a work of separation of 1.64 J/m² for this one", "InF₃ ends, before relaxing and in one cell of its face, in F₂, In₂F₂ at 1.0 Å, F₂ at 1.9 Å, F₂ at 2.8 Å", "NbB₂ ends, before relaxing and in one cell of its face, in B, Nb at 0.3 Å, B at 0.7 Å, B at 2.1 Å"], "other_endings": [], "bonding": "shortest distance across 2.14 Å (Nb–F, the film's atom first); contacts within 1.17 times their covalent radii and 0.7 Å of both atoms' shortest: Nb–F 6.4 per nm² at 2.14–2.19 Å, B–In 2.6 per nm² at 2.34–2.38 Å", "structure": {"cell_A": [[5.083, 7.672, 0.0], [-5.083, 7.672, 0.0], [0.0, 0.0, 46.08]], "symbols": "F F In In F F F F F F In In F F F F F F In In F F F F F F In In F F F F F F In In F F F F F F In In F F F F F F In In F F F F F F In In F F F F F F In In F F F F F F In In F F F F F F In In F F F F F F In In F F F F F F In In F F F F F F In In F F F F B Nb B B Nb B B Nb B B Nb B B Nb B B Nb B B Nb B B Nb B B Nb B B Nb B B Nb B B Nb B B Nb B B Nb B B Nb B B Nb B B Nb B B Nb B B Nb B B Nb B B Nb B B Nb B B Nb B B Nb B B Nb B B Nb B B Nb B B Nb B B Nb B B Nb B B Nb B B Nb B B Nb B B Nb B B Nb B B Nb B", "substrate_atoms": 112, "positions_from_the_learned_potential_A": [[1.12, 3.41, 6.89], [3.95, 7.29, 6.93], [-0.06, 6.64, 8.4], [0.07, 2.79, 8.39], [-4.26, 8.53, 8.52], [-0.81, 12.37, 8.5], [-1.64, 9.76, 9.31], [1.65, 5.92, 9.31], [4.16, 6.97, 10.26], [0.93, 3.14, 10.25], [-2.52, 10.0, 11.22], [2.51, 6.17, 11.22], [-1.75, 11.93, 11.23], [-3.33, 8.1, 11.24], [0.84, 5.42, 12.16], [-0.84, 9.26, 12.16], [1.67, 2.64, 13.07], [3.41, 6.48, 13.07], [0.0, 5.71, 14.04], [0.0, 1.87, 14.04], [0.81, 7.63, 14.04], [-0.81, 11.46, 14.04], [-1.67, 8.78, 15.01], [1.67, 4.94, 15.01], [-0.87, 13.68, 15.91], [0.87, 2.17, 15.91], [-2.54, 9.08, 16.88], [2.54, 5.24, 16.88], [-1.74, 10.99, 16.88], [1.74, 7.16, 16.88], [0.87, 4.47, 17.85], [-0.87, 8.31, 17.85], [-3.41, 9.38, 18.74], [3.41, 5.54, 18.74], [0.0, 4.77, 19.71], [0.0, 0.94, 19.71], [0.81, 6.69, 19.71], [-0.81, 10.53, 19.71], [-1.67, 7.84, 20.68], [1.67, 4.0, 20.68], [-0.87, 12.72, 21.6], [-4.26, 8.87, 21.62], [-2.55, 8.14, 22.49], [2.49, 4.37, 22.54], [-1.89, 10.1, 22.53], [1.73, 6.31, 22.53], [0.97, 3.87, 23.91], [4.28, 7.42, 23.35], [-3.35, 8.29, 24.43], [-1.44, 12.54, 24.27], [0.11, 4.6, 25.7], [0.14, 14.86, 25.08], [1.15, 6.35, 25.2], [-1.16, 9.7, 25.01], [3.73, 6.4, 26.35], [1.95, 3.53, 26.36], [1.12, 11.08, 6.89], [-1.13, 7.29, 6.93], [-0.06, 14.31, 8.4], [0.07, 10.46, 8.39], [0.83, 8.53, 8.52], [-0.81, 4.7, 8.5], [3.44, 9.76, 9.31], [-3.43, 5.92, 9.31], [-0.92, 6.97, 10.26], [0.93, 10.81, 10.25], [2.57, 10.0, 11.22], [-2.57, 6.17, 11.22], [-1.75, 4.26, 11.23], [1.75, 8.1, 11.24], [0.84, 13.09, 12.16], [-0.84, 1.59, 12.16], [1.67, 10.31, 13.07], [-1.67, 6.48, 13.07], [0.0, 13.38, 14.04], [0.0, 9.54, 14.04], [-4.28, 7.63, 14.04], [-0.81, 3.79, 14.04], [3.41, 8.78, 15.01], [1.67, 12.61, 15.01], [-0.87, 6.01, 15.91], [0.87, 9.84, 15.91], [2.54, 9.08, 16.88], [-2.54, 5.24, 16.88], [-1.74, 3.32, 16.88], [-3.35, 7.16, 16.88], [0.87, 12.14, 17.85], [4.21, 8.31, 17.85], [1.67, 9.38, 18.74], [-1.67, 5.54, 18.74], [0.0, 12.44, 19.71], [0.0, 8.61, 19.71], [-4.28, 6.69, 19.71], [-0.81, 2.85, 19.71], [3.41, 7.84, 20.68], [1.67, 11.68, 20.68], [-0.94, 5.03, 21.62], [0.8, 8.96, 21.65], [2.55, 8.2, 22.43], [-2.62, 4.27, 22.62], [3.38, 10.1, 22.51], [-3.37, 6.21, 22.78], [0.92, 11.18, 23.89], [-0.8, 7.44, 23.42], [2.11, 8.64, 24.38], [-1.59, 4.57, 24.5], [-0.36, 11.51, 25.71], [0.23, 8.2, 25.02], [1.1, 13.14, 25.59], [0.02, 1.12, 26.38], [-0.97, 7.28, 26.43], [1.04, 9.76, 26.35], [-0.38, 11.06, 39.19], [1.89, 11.25, 38.79], [-0.03, 12.71, 38.77], [-0.91, 13.37, 37.15], [-0.29, 10.99, 36.78], [2.88, 4.76, 36.45], [1.13, 11.84, 35.06], [-0.78, 13.29, 34.7], [-0.15, 10.9, 34.35], [-1.04, 11.57, 32.96], [1.29, 11.74, 32.61], [-0.63, 13.18, 32.25], [1.02, 10.02, 30.87], [-0.9, 11.48, 30.48], [1.42, 11.64, 30.17], [0.54, 12.34, 28.63], [1.17, 9.93, 28.47], [-0.75, 11.39, 28.04], [-3.76, 5.95, 39.19], [-1.5, 6.13, 38.79], [-3.42, 7.59, 38.77], [-4.29, 8.25, 37.15], [-3.68, 5.87, 36.78], [4.57, 7.32, 36.45], [-2.26, 6.73, 35.06], [-4.17, 8.17, 34.7], [-3.54, 5.78, 34.35], [0.65, 14.13, 32.96], [-2.1, 6.63, 32.62], [-4.02, 8.07, 32.26], [-2.37, 4.91, 30.87], [0.8, 14.04, 30.54], [-1.96, 6.54, 30.17], [-2.87, 7.21, 28.62], [-2.25, 4.83, 28.54], [0.91, 13.95, 28.19], [2.17, 7.23, 39.19], [4.43, 7.41, 38.79], [2.51, 8.87, 38.77], [1.64, 9.53, 37.15], [2.25, 7.15, 36.78], [0.34, 8.6, 36.45], [3.67, 8.01, 35.06], [1.76, 9.45, 34.7], [2.39, 7.06, 34.35], [1.5, 7.73, 32.96], [3.83, 7.9, 32.61], [1.91, 9.34, 32.27], [3.56, 6.19, 30.85], [1.64, 7.64, 30.54], [3.97, 7.81, 30.15], [3.05, 8.49, 28.6], [3.7, 6.17, 28.44], [1.72, 7.55, 28.18], [-2.07, 8.51, 39.19], [0.19, 8.69, 38.79], [-1.72, 10.15, 38.77], [-2.6, 10.81, 37.15], [-1.99, 8.43, 36.78], [1.18, 2.2, 36.45], [-0.56, 9.29, 35.06], [-2.48, 10.73, 34.7], [-1.84, 8.34, 34.35], [-2.74, 9.01, 32.96], [-0.41, 9.18, 32.61], [-2.32, 10.63, 32.25], [-0.67, 7.47, 30.87], [-2.59, 8.93, 30.54], [-0.27, 9.09, 30.15], [-1.16, 9.76, 28.59], [-0.56, 7.41, 28.48], [-2.51, 8.84, 28.19], [-1.22, 2.11, 39.19], [1.04, 2.3, 38.79], [-0.88, 3.76, 38.77], [-1.75, 4.42, 37.15], [-1.14, 2.04, 36.78], [2.03, 11.15, 36.45], [0.28, 2.89, 35.06], [-1.63, 4.34, 34.7], [-0.99, 1.95, 34.35], [3.19, 10.29, 32.96], [0.44, 2.79, 32.61], [-1.47, 4.23, 32.26], [0.17, 1.08, 30.86], [3.34, 10.2, 30.55], [0.58, 2.7, 30.15], [-0.32, 3.35, 28.64], [0.3, 1.0, 28.46], [3.42, 10.14, 28.19], [0.47, 4.67, 39.19], [2.73, 4.85, 38.79], [0.82, 6.31, 38.77], [-0.06, 6.98, 37.15], [0.55, 4.6, 36.78], [-1.36, 6.04, 36.45], [1.98, 5.45, 35.06], [0.06, 6.9, 34.7], [0.7, 4.5, 34.35], [-0.2, 5.18, 32.96], [2.13, 5.34, 32.6], [0.22, 6.79, 32.26], [1.87, 3.64, 30.85], [-0.05, 5.08, 30.51], [2.27, 5.24, 30.12], [1.37, 5.92, 28.58], [2.0, 3.52, 28.43], [0.04, 4.95, 28.03]], "relaxed_positions_A": [[1.12, 3.41, 6.89], [3.95, 7.29, 6.93], [-0.06, 6.64, 8.4], [0.07, 2.79, 8.39], [-4.26, 8.53, 8.52], [-0.81, 12.37, 8.5], [-1.64, 9.76, 9.31], [1.65, 5.92, 9.31], [4.16, 6.97, 10.26], [0.93, 3.14, 10.25], [-2.52, 10.0, 11.22], [2.51, 6.17, 11.22], [-1.75, 11.93, 11.23], [-3.33, 8.1, 11.24], [0.84, 5.42, 12.16], [-0.84, 9.26, 12.16], [1.67, 2.64, 13.07], [3.41, 6.48, 13.07], [0.0, 5.71, 14.04], [0.0, 1.87, 14.04], [0.81, 7.63, 14.04], [-0.81, 11.46, 14.04], [-1.67, 8.78, 15.01], [1.67, 4.94, 15.01], [-0.87, 13.68, 15.91], [0.87, 2.17, 15.91], [-2.54, 9.08, 16.88], [2.54, 5.24, 16.88], [-1.74, 10.99, 16.88], [1.74, 7.16, 16.88], [0.87, 4.47, 17.85], [-0.87, 8.31, 17.85], [-3.41, 9.38, 18.74], [3.41, 5.54, 18.74], [0.0, 4.77, 19.71], [0.0, 0.94, 19.71], [0.81, 6.69, 19.71], [-0.81, 10.53, 19.71], [-1.67, 7.84, 20.68], [1.67, 4.0, 20.68], [-0.9, 12.73, 21.55], [-4.21, 8.85, 21.58], [-2.51, 8.12, 22.54], [2.49, 4.35, 22.56], [-1.87, 10.09, 22.47], [1.75, 6.29, 22.46], [0.95, 3.84, 23.86], [4.32, 7.42, 23.39], [-3.34, 8.2, 24.44], [-1.45, 12.52, 24.23], [0.14, 4.6, 25.69], [0.12, 14.86, 25.18], [1.15, 6.35, 25.14], [-1.17, 9.69, 24.99], [3.68, 6.32, 26.32], [1.96, 3.57, 26.33], [1.12, 11.08, 6.89], [-1.13, 7.29, 6.93], [-0.06, 14.31, 8.4], [0.07, 10.46, 8.39], [0.83, 8.53, 8.52], [-0.81, 4.7, 8.5], [3.44, 9.76, 9.31], [-3.43, 5.92, 9.31], [-0.92, 6.97, 10.26], [0.93, 10.81, 10.25], [2.57, 10.0, 11.22], [-2.57, 6.17, 11.22], [-1.75, 4.26, 11.23], [1.75, 8.1, 11.24], [0.84, 13.09, 12.16], [-0.84, 1.59, 12.16], [1.67, 10.31, 13.07], [-1.67, 6.48, 13.07], [0.0, 13.38, 14.04], [0.0, 9.54, 14.04], [-4.28, 7.63, 14.04], [-0.81, 3.79, 14.04], [3.41, 8.78, 15.01], [1.67, 12.61, 15.01], [-0.87, 6.01, 15.91], [0.87, 9.84, 15.91], [2.54, 9.08, 16.88], [-2.54, 5.24, 16.88], [-1.74, 3.32, 16.88], [-3.35, 7.16, 16.88], [0.87, 12.14, 17.85], [4.21, 8.31, 17.85], [1.67, 9.38, 18.74], [-1.67, 5.54, 18.74], [0.0, 12.44, 19.71], [0.0, 8.61, 19.71], [-4.28, 6.69, 19.71], [-0.81, 2.85, 19.71], [3.41, 7.84, 20.68], [1.67, 11.68, 20.68], [-0.95, 5.01, 21.57], [0.88, 8.94, 21.58], [2.59, 8.17, 22.47], [-2.62, 4.24, 22.65], [3.4, 10.08, 22.46], [-3.32, 6.2, 22.66], [0.9, 11.14, 23.79], [-0.71, 7.53, 23.42], [2.15, 8.64, 24.41], [-1.57, 4.59, 24.46], [-0.46, 11.51, 25.74], [0.27, 8.24, 25.11], [1.04, 13.08, 25.51], [0.01, 1.19, 26.35], [-0.97, 7.25, 26.41], [1.05, 9.88, 26.31], [-0.37, 11.09, 39.21], [1.89, 11.28, 38.81], [-0.02, 12.74, 38.79], [-0.9, 13.4, 37.17], [-0.29, 11.02, 36.81], [2.88, 4.79, 36.47], [1.14, 11.88, 35.08], [-0.78, 13.32, 34.72], [-0.14, 10.93, 34.37], [-1.04, 11.6, 32.98], [1.28, 11.76, 32.64], [-0.64, 13.2, 32.27], [1.0, 10.04, 30.87], [-0.92, 11.49, 30.49], [1.39, 11.66, 30.18], [0.51, 12.34, 28.61], [1.13, 9.94, 28.5], [-0.78, 11.39, 28.06], [-3.76, 5.98, 39.21], [-1.5, 6.16, 38.81], [-3.41, 7.63, 38.79], [-4.29, 8.29, 37.17], [-3.68, 5.91, 36.81], [4.58, 7.35, 36.47], [-2.25, 6.76, 35.08], [-4.16, 8.21, 34.72], [-3.53, 5.81, 34.37], [0.66, 14.16, 32.98], [-2.11, 6.64, 32.64], [-4.03, 8.1, 32.28], [-2.4, 4.93, 30.89], [0.77, 14.05, 30.56], [-1.99, 6.55, 30.19], [-2.91, 7.23, 28.6], [-2.28, 4.85, 28.57], [0.88, 13.95, 28.2], [2.17, 7.26, 39.21], [4.43, 7.44, 38.81], [2.52, 8.9, 38.79], [1.64, 9.56, 37.17], [2.25, 7.18, 36.81], [0.34, 8.63, 36.47], [3.68, 8.04, 35.08], [1.76, 9.48, 34.72], [2.4, 7.09, 34.37], [1.5, 7.77, 32.98], [3.82, 7.92, 32.64], [1.9, 9.37, 32.28], [3.53, 6.21, 30.87], [1.61, 7.65, 30.55], [3.94, 7.82, 30.17], [3.02, 8.5, 28.55], [3.66, 6.18, 28.48], [1.69, 7.56, 28.18], [-2.06, 8.54, 39.21], [0.2, 8.72, 38.81], [-1.72, 10.18, 38.79], [-2.59, 10.84, 37.17], [-1.98, 8.46, 36.81], [1.19, 2.24, 36.47], [-0.56, 9.32, 35.08], [-2.47, 10.76, 34.72], [-1.84, 8.37, 34.37], [-2.73, 9.04, 32.98], [-0.42, 9.21, 32.64], [-2.32, 10.66, 32.26], [-0.7, 7.49, 30.89], [-2.62, 8.95, 30.57], [-0.3, 9.11, 30.16], [-1.2, 9.77, 28.57], [-0.61, 7.42, 28.52], [-2.54, 8.85, 28.21], [-1.22, 2.14, 39.21], [1.04, 2.33, 38.81], [-0.87, 3.79, 38.79], [-1.75, 4.45, 37.17], [-1.13, 2.07, 36.81], [2.04, 11.19, 36.47], [0.29, 2.93, 35.08], [-1.62, 4.37, 34.72], [-0.99, 1.98, 34.37], [3.2, 10.32, 32.98], [0.43, 2.82, 32.64], [-1.48, 4.26, 32.27], [0.15, 1.09, 30.88], [3.31, 10.21, 30.58], [0.56, 2.72, 30.17], [-0.35, 3.36, 28.64], [0.25, 1.03, 28.5], [3.39, 10.14, 28.22], [0.48, 4.7, 39.21], [2.74, 4.88, 38.81], [0.82, 6.35, 38.79], [-0.05, 7.01, 37.17], [0.56, 4.63, 36.81], [-1.35, 6.07, 36.47], [1.98, 5.48, 35.08], [0.07, 6.93, 34.72], [0.71, 4.54, 34.37], [-0.19, 5.21, 32.98], [2.13, 5.36, 32.64], [0.22, 6.81, 32.27], [1.85, 3.65, 30.87], [-0.07, 5.09, 30.53], [2.24, 5.26, 30.14], [1.33, 5.94, 28.57], [1.97, 3.55, 28.47], [0.02, 4.95, 28.04]], "largest_force_eV_per_A": 0.041}, "notes_on_the_results": {"known_limit": "The crystals have begun to react or mix, which the values include, where atoms have lost at least half of their shortest bonds to their own crystal and are bonded to the other: 1 F of InF₃ (from In to Nb). Against measurements of liquid metals on crystals with a gap, this method's works of separation did worse than predicting no change. They are those of ideal, clean faces, and can be many times the measured ones, above all on diamond, SiC and nitrides. Our DFT code often warns that a k-mesh, which is shifted off Γ, lacks the crystal's symmetry. For 107 bulk crystals with that warning, the HSE06 gaps were within 0.1 eV of VASP's. Its effect on the slabs is untested.", "warnings": ["The interface has rearranged, moving an atom of F in InF₃ by 1.5 Å. The work includes that, and another search could end elsewhere."]}, "run_times": ["structure search with the learned potential PET-MAD and D3 (220 atoms): 568 s on 16 vCPUs (AMD EPYC).", "r²SCAN+rVV10 potentials and edges of a bulk crystal in our DFT code (8 atoms): 10 s on 16 vCPUs (AMD EPYC).", "HSE06 band edges of a bulk crystal in our DFT code (8 atoms): 8 s on 16 vCPUs (Intel Xeon).", "r²SCAN+rVV10 relaxation of a slab in our DFT code, 3 runs (108 to 220 atoms): 53 to 534 s each on 16 vCPUs (AMD EPYC, Intel Xeon).", "r²SCAN+rVV10 single point of a slab in our DFT code (220 atoms): 226 s on 60 vCPUs (AMD EPYC).", "r²SCAN+rVV10 single point of a slab in our DFT code, 2 runs (108 to 112 atoms): 75 to 138 s each on 16 vCPUs (AMD EPYC)."]}